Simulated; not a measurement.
{"formula": "Pd2PTe2", "space_group": "P6_3/mmc", "property": "plasma frequency and Fermi velocity", "method": {"name": "r²SCAN+rVV10", "program": "The DFT code and BoltzTraP2 26.3.1", "known_error": "In our tests on 28 metals, its plasma frequencies missed the measured ones by 13% in the median and were mostly too high, most of all in the magnets Fe and FeSn, at 1.7 and 2.6 times the measured."}, "notes": ["BoltzTraP2 interpolated the bands from 9600 irreducible k-points. The sums over the Fermi surface are at 300 K, without spin–orbit coupling. The plasma frequency is Drude's, unscreened. All electrons are taken to have one mean free path λ, which isn't calculated. Correlations that make electrons heavier are left out."], "values": {"plasma_frequency_eV": 4.97, "rms_fermi_velocity_1e5_m_per_s": 6.24, "resistivity_times_mean_free_path_1e-16_ohm_m2": 13.2, "lowest_plasma_frequency_eV": 4.87, "highest_plasma_frequency_eV": 5.16, "resistivity_times_mean_free_path_along_best_axis_1e-16_ohm_m2": 12.5, "resistivity_times_mean_free_path_along_worst_axis_1e-16_ohm_m2": 13.6}, "structure": {"cell": {"a": 3.877, "c": 15.957}, "sites": [["P", "2c", "1/3", "2/3", 0.25], ["Pd", "4e", 0, 0, 0.167], ["Te", "4f", "1/3", "2/3", 0.5775]], "relaxed_in": "r²SCAN+rVV10", "starting_structure": "a guess, made by putting other elements into a known structure and scaling its cell"}, "ground_state": {"method": "r²SCAN+rVV10", "program": "dft", "energy_above_hull_meV_per_atom": 165, "magnetic_order": "none"}, "notes_on_the_results": {"notes": ["The plasma frequency is 4.87 eV in the ab plane and 5.16 along c, with a root mean square of 4.97. On their own k-mesh, these sums have 0.50 states per eV and atom at the Fermi level.", "The resistivity times λ is 13.6 × 10⁻¹⁶ Ω m² in the ab plane and 12.5 along c, with a harmonic mean of 13.2."]}, "run_times": {"this_property": ["r²SCAN+rVV10 single point with band energies (10 atoms, 300 k-points, bands at 38 k-points): 19 s on 4 vCPUs (AMD EPYC).", "r²SCAN+rVV10 single point with band energies, 24 runs (10 atoms, 300 k-points): from 9 s (bands at 99 k-points) to 37 s (bands at 1,067 k-points) on 16 vCPUs (AMD EPYC), summing to 9.2 min.", "BoltzTraP2, band interpolation and Boltzmann transport, 5 runs (10 atoms): from 5 s (11 bands, 38 irreducible k-points) to 22 s (11 bands, 1,456 irreducible k-points) on 4 vCPUs (Intel Xeon), summing to 50 s.", "BoltzTraP2, band interpolation and Boltzmann transport, 2 runs (10 atoms, 11 bands): 1.9 min (3,672 irreducible k-points) and 11 min (9,600 irreducible k-points) on 32 vCPUs (AMD EPYC).", "Together these used 9.2 vCPU-hours."]}}